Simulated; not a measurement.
{"material": "amorphous As₃₈Ge₁₃Te₄₉", "family": "chalcogenide glasses", "design": {"Ge": 13, "As": 38, "Sb": 0, "Si": 0, "Ga": 0, "chalcogens": {"Te": 100}}, "nominal_atomic_percent": {"As": 38, "Ge": 13, "Te": 49.0}, "method": "One small cell of this glass, which a learned potential quenched from the melt. r²SCAN-D3 in the DFT code relaxed the atoms without spin, in a cell whose volume the potential had set, and HSE06 was run on the result. A gap lies between a cell's highest filled and lowest empty levels at Γ. The gap without tail states leaves about four orbitals per hundred atoms out of each band. The formation energy is from the elements' crystals, with no correction. The quench is many orders of magnitude faster than any real melt's, and the glass has no hydrogen or pores, so a deposited film may be denser or lighter. This composition may crystallise or unmix when it is really melted. In tests r²SCAN-D3 lowered the potential's resting cells by 20 to 75 meV/atom, so the potential's structures are approximate.", "check_against_measurements": "None of these values has been checked against measurements.", "atoms_in_the_cell": {"As": 30, "Ge": 10, "Te": 39}, "shows_crystalline_order": false, "formation_energy_ev_per_atom": 0.093, "r2scan_gap_ev": 0.458, "r2scan_gap_without_tail_states_ev": 1.032, "hse06_gap_ev": 0.726, "hse06_gap_without_tail_states_ev": 1.378, "relaxation": {"converged": true, "steps": 15, "energy_change_ev": -1.501, "largest_force_left_ev_per_angstrom": 0.039}, "structure_from_the_learned_potential": {"cubic_cell_side_angstrom": 13.663, "positions_angstrom": {"As": [[4.649, 5.998, 13.066], [5.195, 4.532, 2.144], [10.747, 1.869, 9.724], [6.782, 10.102, 7.275], [5.886, 12.21, 8.21], [2.661, 0.059, 12.369], [4.628, 12.442, 11.589], [1.357, 8.001, 7.921], [3.403, 9.257, 5.307], [0.771, 0.735, 1.857], [5.462, 5.765, 5.486], [1.081, 5.17, 12.477], [2.317, 12.688, 0.953], [11.47, 13.495, 8.376], [11.034, 10.725, 11.226], [6.2, 7.941, 13.577], [9.709, 4.177, 3.119], [12.731, 5.454, 0.31], [5.234, 1.821, 9.187], [12.657, 10.761, 1.999], [11.213, 3.886, 12.814], [1.679, 3.176, 0.212], [8.937, 11.204, 6.612], [13.375, 8.555, 5.029], [5.772, 8.859, 11.281], [4.489, 6.64, 3.372], [4.685, 6.682, 10.641], [3.833, 10.157, 12.175], [3.77, 2.232, 12.88], [7.142, 8.871, 3.57]], "Ge": [[6.563, 12.892, 13.095], [4.279, 12.891, 6.464], [5.682, 10.156, 5.058], [2.835, 3.795, 2.314], [9.091, 5.141, 12.952], [9.745, 3.178, 7.839], [12.622, 7.43, 10.613], [6.777, 5.282, 10.436], [12.679, 5.308, 9.23], [8.973, 0.294, 2.455]], "Te": [[12.795, 12.515, 10.44], [10.132, 12.411, 0.526], [2.383, 7.076, 0.093], [11.168, 7.771, 3.815], [9.051, 10.706, 4.02], [0.155, 0.513, 7.354], [0.398, 11.284, 13.493], [3.427, 3.232, 10.463], [11.229, 9.088, 9.144], [5.298, 12.52, 4.095], [3.756, 1.718, 6.993], [3.999, 8.059, 7.576], [8.791, 11.576, 10.101], [12.103, 5.152, 3.787], [13.106, 2.915, 10.229], [7.045, 3.723, 8.252], [13.103, 12.75, 3.649], [1.332, 8.499, 10.478], [8.69, 6.159, 1.637], [7.762, 13.575, 6.931], [2.521, 1.57, 3.626], [6.529, 0.962, 1.364], [10.696, 5.567, 7.562], [7.886, 10.81, 0.363], [10.221, 1.802, 5.614], [6.163, 3.469, 4.325], [7.772, 7.043, 5.353], [10.616, 2.405, 1.383], [11.855, 7.75, 13.111], [12.412, 10.8, 5.949], [1.198, 5.406, 7.823], [12.94, 2.51, 5.613], [7.145, 3.505, 12.372], [8.111, 0.349, 11.252], [8.821, 6.829, 10.974], [0.967, 9.204, 2.806], [2.017, 5.743, 3.824], [2.209, 11.331, 6.492], [4.62, 9.76, 0.985]]}}, "structure_relaxed_by_dft": {"cubic_cell_side_angstrom": 13.663, "positions_angstrom": {"As": [[4.58, 5.924, 12.811], [5.126, 4.525, 1.83], [10.47, 2.123, 9.821], [6.695, 10.234, 7.45], [5.888, 12.464, 8.191], [2.662, 13.542, 12.128], [4.775, 12.359, 11.559], [1.437, 8.145, 7.868], [3.469, 9.468, 5.283], [0.753, 0.6, 1.536], [5.171, 5.482, 5.316], [1.085, 5.179, 12.38], [2.286, 12.543, 0.721], [11.383, 0.052, 8.696], [11.088, 10.904, 11.466], [6.237, 7.747, 13.48], [9.696, 4.336, 3.389], [12.803, 5.3, 0.316], [5.142, 1.922, 8.911], [12.691, 10.636, 1.998], [11.273, 3.426, 13.105], [1.545, 3.033, 13.527], [8.967, 11.183, 7.102], [13.101, 8.554, 5.119], [6.007, 8.79, 11.224], [4.319, 6.497, 3.202], [4.819, 6.706, 10.418], [3.998, 10.081, 12.096], [3.719, 2.08, 12.708], [7.197, 8.797, 3.754]], "Ge": [[6.584, 12.919, 13.173], [4.452, 13.03, 6.271], [5.836, 10.275, 5.12], [2.777, 3.675, 1.966], [9.154, 4.74, 13.0], [9.693, 3.321, 7.807], [12.763, 7.605, 10.541], [6.903, 5.251, 10.402], [12.573, 5.63, 8.989], [8.924, 0.379, 2.491]], "Te": [[12.578, 13.008, 10.942], [10.111, 12.418, 0.713], [2.422, 7.043, 0.06], [10.798, 7.756, 4.171], [9.467, 10.435, 4.53], [0.081, 0.674, 7.807], [0.416, 10.934, 13.437], [3.354, 3.223, 10.324], [11.422, 9.423, 9.283], [5.722, 12.609, 4.014], [3.668, 1.828, 6.76], [4.023, 8.117, 7.48], [8.731, 11.401, 10.444], [12.17, 5.238, 3.716], [12.672, 3.435, 10.347], [6.961, 3.9, 8.029], [13.239, 12.8, 3.409], [1.578, 8.416, 10.462], [8.711, 5.976, 1.582], [8.0, 0.006, 7.176], [2.789, 1.32, 3.046], [6.64, 1.222, 1.237], [10.459, 5.766, 7.457], [7.762, 10.937, 0.822], [10.342, 1.841, 5.663], [6.009, 3.309, 4.002], [7.394, 6.918, 5.594], [10.743, 2.397, 1.927], [11.842, 7.549, 13.003], [12.229, 10.914, 5.788], [1.144, 5.529, 7.696], [12.9, 2.737, 6.008], [7.01, 3.381, 12.276], [8.167, 0.273, 11.343], [9.087, 6.528, 11.083], [0.822, 8.973, 2.882], [2.017, 5.329, 3.849], [2.285, 11.597, 6.286], [4.729, 9.609, 0.933]]}}, "run_times": ["a learned potential's quench at 0.5 K/ps in LAMMPS, 4 melts to a run, 4 runs (400 atoms): 4,374 to 6,555 s each on 4 vCPUs (AMD EPYC, Intel Xeon).", "a learned potential's quench of 6 small cells in LAMMPS (79 atoms): 170 s on 4 vCPUs (Intel Xeon).", "r²SCAN-D3 relaxation, 6 runs (78 to 80 atoms): 113 to 509 s each on 16 vCPUs (AMD EPYC, Intel Xeon).", "r²SCAN-D3 single point, 6 runs (78 to 80 atoms): 14 to 33 s each on 16 vCPUs (AMD EPYC, Intel Xeon).", "HSE06 single point, 6 runs (78 to 80 atoms): 34 to 54 s each on 16 vCPUs (AMD EPYC, Intel Xeon)."]}